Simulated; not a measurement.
{"series": "Adsorption of the hydrides of group 16 on β-Si₃N₄(0001) with 6.0 NH₂ and 6.0 NH per nm²", "what_changes": "the element", "about": "These values are gathered from the members' own records, and the series may have further members that aren't given here. A pair of members is compared in the methods that have both. The methods disagree on it if two put it in opposite orders, each by more than any stated margin, and it's otherwise too close to tell if one is within that margin. Signs are counted likewise. A percentage is null where the mean size is within the margin. Agreement between methods doesn't show that they're right.", "quantities": [{"quantity": "adsorption energy, in eV", "methods_and_checks": ["Plane-wave PAW DFT, with one adsorbate in a periodic slab's cell. A learned potential proposed the poses, r²SCAN+rVV10 relaxed the best, and the other functionals took its lowest structure, which they relaxed again on metals and left as it was elsewhere, so another form may be lower in them. Each value is for the lowest structure found in which the adsorbate stays whole, counted from the clean slab and the free adsorbate, and is negative for binding. A member that reacted in every start, or in effect in its lowest structure, is missing. Reactions weren't searched for and no barrier was calculated, so a member with no remark on a lower product may be only metastable too. Members can also differ in their cell, as each one's coverage shows, and unlike surfaces in their slab's thickness and in how fully they're ended."], "members": [{"member": "H2O", "note": "0.7 per nm²; hydrogen-bonded; its class is unchecked against measurements", "r²SCAN+rVV10": -0.57, "rev-vdW-DF2": -0.47, "RPBE-D3": -0.55, "HSE06-D3": -0.51, "ωB97M-V": -0.5}, {"member": "H2S", "note": "0.7 per nm²; hydrogen-bonded; its class is unchecked against measurements", "r²SCAN+rVV10": -0.32, "rev-vdW-DF2": -0.28, "RPBE-D3": -0.33, "HSE06-D3": -0.36, "ωB97M-V": -0.28}, {"member": "H2Se", "note": "0.7 per nm²; no bond to the surface; the search also met a lower product of a reaction, at -0.39 eV in r²SCAN+rVV10; its class is unchecked against measurements", "r²SCAN+rVV10": -0.32, "rev-vdW-DF2": -0.28, "RPBE-D3": -0.33, "HSE06-D3": -0.37, "ωB97M-V": -0.3}], "agreement": {"margin": 0.05, "all methods": {"on_each_member's_sign": {"agree": 3, "disagree": 0}, "on_each_pair's_order": {"agree": 2, "disagree": 0, "too_close_to_tell": 1}}, "rev-vdW-DF2 against r²SCAN+rVV10": {"on_each_member's_sign": {"agree": 3, "disagree": 0}, "on_each_pair's_order": {"agree": 2, "disagree": 0, "too_close_to_tell": 1}, "mean_difference": 0.06, "mean_absolute_difference_as_percent_of_the_mean_size": 14.9, "mean_absolute_difference_in_changes_between_members_as_percent_of_their_mean_size": 24.0}, "RPBE-D3 against r²SCAN+rVV10": {"on_each_member's_sign": {"agree": 3, "disagree": 0}, "on_each_pair's_order": {"agree": 2, "disagree": 0, "too_close_to_tell": 1}, "mean_difference": 0.0, "mean_absolute_difference_as_percent_of_the_mean_size": 3.3, "mean_absolute_difference_in_changes_between_members_as_percent_of_their_mean_size": 12.0}, "HSE06-D3 against r²SCAN+rVV10": {"on_each_member's_sign": {"agree": 3, "disagree": 0}, "on_each_pair's_order": {"agree": 2, "disagree": 0, "too_close_to_tell": 1}, "mean_difference": -0.01, "mean_absolute_difference_as_percent_of_the_mean_size": 12.4, "mean_absolute_difference_in_changes_between_members_as_percent_of_their_mean_size": 44.0}, "ωB97M-V against r²SCAN+rVV10": {"on_each_member's_sign": {"agree": 3, "disagree": 0}, "on_each_pair's_order": {"agree": 2, "disagree": 0, "too_close_to_tell": 1}, "mean_difference": 0.0433, "mean_absolute_difference_as_percent_of_the_mean_size": 10.7, "mean_absolute_difference_in_changes_between_members_as_percent_of_their_mean_size": 20.0}}}]}